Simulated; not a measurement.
{"formula": "Fr2CoS2", "space_group": "Ibam", "property": "Bader charges", "method": {"name": "r²SCAN+rVV10, with Bader's analysis of the density", "program": "our DFT code", "known_error": "In our tests on over 100 crystals, our DFT code's and VASP's mean charges of an element differed by 0.01 e in the median, and by about 0.3 e at most, in perchlorates, where our DFT code's match a calculation with all the electrons."}, "notes": ["A Bader charge is not an oxidation state: in a salt it's usually smaller, and in an alloy it also counts how the atoms share the space.", "Our own script averages the atoms' charges, and gives any maximum of the density on a bond between two like atoms of a non-metal or metalloid to those atoms.", "The values leave out spin–orbit coupling.", "The remaining notes are on the crystal's structure and ground state.", "Nearly all the compounds of Fr from which the hull is built are copies of like elements' compounds, so a missing competing phase is likelier than usual.", "Without a U, the gap in r²SCAN+rVV10 of a compound with moments on an open d shell can be several times too narrow.", "r²SCAN+rVV10 can choose the wrong magnetic order, or give one to a crystal that really has none."], "structure": {"cell": {"a": 7.283, "b": 14.018, "c": 6.312}, "sites": [["Fr", "8j", 0.1664, 0.348, 0], ["Co", "4a", 0, 0, 0.25], ["S", "8j", 0.1636, 0.0883, 0]], "relaxed_in": "r²SCAN+rVV10", "starting_structure": "a guess, made by putting other elements into another crystal's structure, with its cell estimated from like compounds, by learned potentials and a fit to DFT's volumes"}, "values": {"mean_charges_e": {"Fr": 0.78, "Co": 0.85, "S": -1.2}, "mean_basin_volumes_Å3": {"Fr": 41.5, "Co": 12.6, "S": 32.7}}, "ground_state": {"method": "r²SCAN+rVV10", "program": "our DFT code", "energy_above_hull_meV_per_atom": 0, "magnetic_order": "antiferromagnetic"}, "run_times": {"this_property": ["Our DFT code, r²SCAN+rVV10 single point with Bader charges (20 atoms, 64 k-points, spin-polarised): 49 s on 16 vCPUs (Intel Xeon)."]}}